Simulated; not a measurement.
{"formula": "RaAl2Se4", "space_group": "I422", "property": "orbital make-up of the electronic states", "method": {"name": "r²SCAN+rVV10, with Löwdin's projections of the states", "program": "our DFT code", "known_error": "In our tests on 61 crystals, our DFT code and VASP agreed within 0.05 eV on a centre and 1 point on a share nine times in ten, but another choice of orbitals often changes a share by 10 to 60% of itself, and typically moves a centre by 0.1 eV, or by 0.3 for an early metal's d and 0.7 for a metal's p."}, "notes": ["Our DFT code projects the states on free atoms' orbitals, made orthogonal by Löwdin's method, and our own script averages over energy, so counts and shares are approximate.", "A shell's centre is the mean energy of the middle 80% of its filled states, over all its element's atoms, and its marks are the means around their 10% and 90% points. Its count includes its share of the bonds, so a formally empty shell has one too.", "Energies are from the valence-band top, and states are counted down to −17 eV. A shell may have gaps between its marks, so its centre is a mean and needn't be a level. Weight in a distant band can pull a mark far out, and the centre too.", "The shares of the highest filled and the lowest empty state are means over any states that are degenerate with them. Those within 0.3 eV can differ, since a flatter band nearby can outweigh that state.", "The empty d shell of Ra is projected on for the shares, and not for the counts.", "The d shell of Ra is wide enough to take in part of the neighbours' states, so its weight in the filled states can be too high.", "These states are calculated without spin–orbit coupling, which would split Se 4p.", "The remaining notes are on the crystal's structure and ground state.", "Nearly all the compounds of Ra from which the hull is built are copies of like elements' compounds, so a missing competing phase is likelier than usual.", "The gap in r²SCAN+rVV10 is typically 20 to 30% too narrow, by our tests.", "With spin–orbit coupling a gap in r²SCAN+rVV10 is usually too narrow, so it needn't be nearer the real one than the gap without."], "caution": "Some of these results are doubtful; see the notes after them.", "values": {"filled_shells": {"Al 3p": {"electrons_per_atom": 1.7, "centre_eV": null, "lower_mark_eV": null, "upper_mark_eV": -1.2}, "Se 4p": {"electrons_per_atom": 4.8, "centre_eV": -1.54, "lower_mark_eV": -4.0, "upper_mark_eV": -0.3}}, "shares_within_0.3_eV_of_the_valence_band_top_percent": {"Se 4p": 94, "Ra 6d": 2, "Al 3p": 1, "the rest": 3}, "shares_within_0.3_eV_of_the_conduction_band_bottom_percent": {"Ra 6d": 41, "Se 4p": 7, "Al 3p": 3, "the rest": 49}, "shares_of_the_highest_filled_state_percent": {"Se 4p": 95, "Al 3p": 3, "the rest": 2}, "shares_of_the_lowest_empty_state_percent": {"Ra 6d": 26, "Se 4p": 2, "the rest": 72}}, "structure": {"cell": {"a": 8.228, "c": 6.161}, "sites": [["Ra", "2a", 0, 0, 0], ["Al", "4c", 0, 0.5, 0], ["Se", "8j", 0.1579, 0.6579, 0.25]], "relaxed_in": "r²SCAN+rVV10", "starting_structure": "a guess, made by putting other elements into a known structure and scaling its cell"}, "ground_state": {"method": "r²SCAN+rVV10", "program": "our DFT code", "energy_above_hull_meV_per_atom": 7, "magnetic_order": "none"}, "notes_on_the_results": {"notes": ["Part of Al 3p lies far down, among the s bands, which pull its lower mark down to −12.2 eV, and can pull its centre too, which comes out at −5.40 eV, so neither is given as a value.", "The rest of the states lies in shells that aren't named, such as most elements' outer s, or in no orbital, as between the atoms. At the conduction-band bottom it is so large that the named shells are a poor description. Most metals' empty p shells aren't projected on, so their neighbours' counts and shares take in part of that weight.", "The remaining notes are on the crystal's structure and ground state.", "The crystal lies 7 meV per atom above another structure of this formula, one built by analogy with a form of BaAl₂Se₄, in space group Cccm."]}, "run_times": {"this_property": ["Our DFT code, r²SCAN+rVV10 single point with density of states, 2 runs (7 atoms, 5×5×5 k-mesh, 11×11×11 k-mesh for the density of states): 23 to 25 s each on 16 vCPUs (Intel Xeon).", "Of these, the runs added for the analysis of the shells (methods run: r²SCAN+rVV10) used 6.7 vCPU-minutes.", "Of these, the runs added for the analysis of the band edges (methods run: r²SCAN+rVV10) used 6.1 vCPU-minutes.", "A calculation may also rest on runs that weren't added for it."]}}